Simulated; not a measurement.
{"formula": "Fr2KSbBr6", "space_group": "Fm-3m", "property": "orbital make-up of the electronic states", "method": {"name": "r²SCAN+rVV10, with Löwdin's projections of the states", "program": "our DFT code", "known_error": "In our tests on 61 crystals, our DFT code and VASP agreed within 0.05 eV on a centre and 1 point on a share nine times in ten, but another choice of orbitals often changes a share by 10 to 60% of itself, and typically moves a centre by 0.1 eV, or by 0.3 for an early metal's d and 0.7 for a metal's p."}, "notes": ["Our DFT code projects the states on free atoms' orbitals, made orthogonal by Löwdin's method, and our own script averages over energy, so counts and shares are approximate.", "A shell's centre is the mean energy of the middle 80% of its filled states, over all its element's atoms, and its marks are the means around their 10% and 90% points. Its count includes its share of the bonds, so a formally empty shell has one too.", "Energies are from the valence-band top, and states are counted down to −17 eV. A shell may have gaps between its marks, so its centre is a mean and needn't be a level. Weight in a distant band can pull a mark far out, and the centre too.", "The shares of the highest filled and the lowest empty state are means over any states that are degenerate with them. Those within 0.3 eV can differ, since a flatter band nearby can outweigh that state.", "The rest of the states lies in shells that aren't named, such as most elements' outer s, or in no orbital, as between the atoms. Most metals' empty p shells aren't projected on, so their neighbours' counts and shares take in part of that weight.", "These states are calculated without spin–orbit coupling, which would split Br 4p and Sb 5p.", "The remaining notes are on the crystal's structure and ground state.", "Nearly all the compounds of Fr from which the hull is built are copies of like elements' compounds, so a missing competing phase is likelier than usual.", "The gap of a halide in r²SCAN+rVV10 is typically 25 to 35% too narrow, by our tests.", "With spin–orbit coupling a gap in r²SCAN+rVV10 is usually too narrow, so it needn't be nearer the real one than the gap without."], "structure": {"cell": {"a": 11.683}, "sites": [["Fr", "8c", 0.25, 0.25, 0.25], ["K", "4a", 0, 0, 0], ["Sb", "4b", 0.5, 0.5, 0.5], ["Br", "24e", 0.2619, 0, 0]], "relaxed_in": "r²SCAN+rVV10", "starting_structure": "a guess, made by putting other elements into another crystal's structure, with its cell estimated from like compounds, by learned potentials and a fit to DFT's volumes"}, "values": {"filled_shells": {"K 3p": {"electrons_per_atom": 6.0, "centre_eV": -12.44, "lower_mark_eV": -12.8, "upper_mark_eV": -12.4}, "Sb 5s": {"electrons_per_atom": 2.0, "centre_eV": -7.26, "lower_mark_eV": -11.6, "upper_mark_eV": -0.1}, "Sb 5p": {"electrons_per_atom": 2.1, "centre_eV": null, "lower_mark_eV": null, "upper_mark_eV": -3.6}, "Br 4p": {"electrons_per_atom": 5.6, "centre_eV": -1.77, "lower_mark_eV": -3.4, "upper_mark_eV": -1.0}}, "shares_within_0.3_eV_of_the_valence_band_top_percent": {"Br 4p": 75, "Sb 5s": 22, "the rest": 3}, "shares_within_0.3_eV_of_the_conduction_band_bottom_percent": {"Sb 5p": 57, "Br 4p": 22, "the rest": 21}, "shares_of_the_highest_filled_state_percent": {"Br 4p": 76, "Sb 5s": 22, "the rest": 2}, "shares_of_the_lowest_empty_state_percent": {"Sb 5p": 56, "Br 4p": 18, "the rest": 26}}, "ground_state": {"method": "r²SCAN+rVV10", "program": "our DFT code", "energy_above_hull_meV_per_atom": 35, "magnetic_order": "none"}, "notes_on_the_results": {"notes": ["Part of Sb 5p lies far down, among the s bands, which pull its lower mark down to −13.6 eV, and can pull its centre too, which comes out at −4.58 eV, so neither is given as a value.", "The highest energy at which K 3p holds most of the states is −12.40 eV, and the next band begins 3.75 eV above that."]}, "run_times": {"this_property": ["Our DFT code, r²SCAN+rVV10 single point with density of states (10 atoms, 4×4×4 k-mesh, 9×9×9 k-mesh for the density of states): 14 s on 16 vCPUs (Intel Xeon)."]}}